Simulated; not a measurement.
{"material": "P6₃/mmc Ti₃Al(0001) on P4bm Ba₂TiSi₂O₈(100)", "family": "metals on semiconductors and insulators", "design": {"substrate": "Ba2TiSi2O8", "film": "Ti3Al", "fit": 1}, "method": "One abrupt interface between two stoichiometric slabs in vacuum, at 0 K, with the film strained to the substrate. Indices are on the axes of each space group's standard setting. Each crystal was relaxed beforehand in r²SCAN+rVV10 in VASP. The learned potential PET-MAD ranked its faces and endings, and with D3 chose the arrangement, and but for magnetic metals and some other magnets set the film's thinning and inner displacements and each slab's far face, which DFT holds as they are. r²SCAN+rVV10 in our DFT code (PAW, 480 eV, dipole correction) relaxed up to 6 Å on each side of the interface, and the same atoms of each slab alone, for up to three pairs of endings. The values are those of the pair with the highest work of separation less the cost of its two cuts, which is the potential's less what the bare slabs gain in DFT. Band edges are those of the unstrained bulk crystals in HSE06, plus any spin–orbit shift from r²SCAN in VASP, lined up by the atoms' potentials in each slab's middle, and followed to the interface along any field there.", "check_against_measurements": {"summary": "The barriers were compared with published measurements on 249 pairs, whatever face was measured and with a pair's two barriers related by its measured gap, and were 0.45 eV off for electrons and 0.53 for holes (root mean square), with the largest misses on wide gaps. Their differences between two substrates under one metal beat predicting none, though for electrons only narrowly without the gaps of over 5 eV, but those between two metals on one substrate didn't: they were 0.44 eV off against 0.38, though 70% of those measured at 0.2 eV or more had the right sign. The works were compared with those of 62 pairs, mostly from liquid drops on ceramics or glass and then raised by 28% (the median by which the solid metals' calculated surface energies exceed their liquids' measured surface tensions), and were 0.76 J/m² too high on average, most of all on nitrides, SiC and diamond, and their differences were worse than predicting none (1.04 against 0.54 J/m²). The dipole is unchecked. Where two metals' barriers were calculated to differ by 0.65 eV or more, the measured difference was typically a third of that, so a ranking of metals is the calculation's, and may not hold in real contacts. The 25 electron barriers that were calculated at 0.6 eV or less, with 1.5 eV or more for holes, were 0.5 eV too low on average. About a fifth of the library was added after this comparison: most of its magnets, ordered alloys and semimetals, every crystal of over 24 atoms, and those with Pr, Nd or a noble gas. Eleven electron barriers with those metals, seven of them Cr's, were then 0.77 eV off, or 0.43 without Cr on BN, which was 2.2 eV too low. Three more were stopped unfinished.", "properties": {"electron barrier": {"bar": "missed, with an error in a change of substrate of 0.63 eV, against a bar of 0.40 and 1.31 for predicting no change", "least_change_taken_as_resolved": "0.65 eV"}, "hole barrier": {"bar": "missed, with an error in a change of substrate of 0.80 eV, against a bar of 0.40 and 1.71 for predicting no change", "least_change_taken_as_resolved": "0.8 eV"}}, "failed": {"a barrier's change between two metals on one substrate": "an error of 0.44 eV, against a bar of 0.40 and 0.38 for predicting no change", "work of separation": "an error in a change of 1.04 J/m², against a bar of 0.45 and 0.54 for predicting no change"}}, "known_limit": "Against measurements of liquid metals on crystals with a gap, this method's works of separation did worse than predicting no change. They are those of ideal, clean faces, and can be many times the measured ones, above all on diamond, SiC and nitrides.", "warnings": ["Only those faces of Ba₂TiSi₂O₈ that have small cells were tried, so it may have one of lower energy.", "Nothing tests how far the two crystals would react in time, or whether this interface could be grown. Other faces, endings or oxygen contents can give very different values."], "substrate": {"formula": "Ba2TiSi2O8", "space_group": "P4bm", "lattice_lengths_A": [8.534, 8.534, 5.156], "face": "(100)", "cells_in_the_ending": 1, "outer_planes_before_relaxing": "O, Ba at 1.0 Å, SiO at 1.4 Å, O at 1.8 Å", "on_the_relaxed_bare_face": "each element's outermost atom lies at a depth of 0.0 Å for O, 0.8 Å for Ba, 1.2 Å for Si and 2.6 Å for Ti", "hse06_gap_eV": 5.86, "r2scan_rvv10_gap_without_spin_orbit_coupling_eV": 4.41, "spin_orbit_coupling_included": true, "bare_ionisation_energy_eV": 7.6, "bare_electron_affinity_eV": 1.73}, "film": {"formula": "Ti3Al", "space_group": "P6_3/mmc", "lattice_lengths_A": [5.74, 5.74, 4.624], "face": "(0001)", "cells_in_the_ending": 1, "outer_planes_before_relaxing": "Ti₃Al, Ti₃Al at 2.3 Å", "on_the_relaxed_bare_face": "each element's outermost atom lies at a depth of 0.0 Å for Al and 0.1 Å for Ti", "note": "The lattice lengths are the unstrained crystal's, and the bare levels the strained film's.", "bare_work_function_eV": 4.32}, "fit": "3 cells of Ti₃Al(0001) on 2 of Ba₂TiSi₂O₈(100), with [1-100] along [01-1], in 88.0 Å² and 190 atoms; the film is strained by +3.7% and −0.9% in the plane and −0.8% along its normal", "values": {"electron_barrier_eV": 1.14, "hole_barrier_eV": 4.72, "work_of_separation_J_per_m2": 1.47, "shortest_distance_across_A": 2.03, "interface_dipole_eV": 1.44}, "standard_errors": {}, "definitions": {"electron_barrier_eV": "The substrate's conduction edge less the Fermi level.", "hole_barrier_eV": "The Fermi level less the substrate's valence edge.", "work_of_separation_J_per_m2": "The energy to part the interface into two relaxed slabs, with the film still strained.", "shortest_distance_across_A": "The shortest distance between an atom of the substrate and one of the film.", "interface_dipole_eV": "How far joining raises the film's levels against the substrate's, from where a common vacuum level puts them."}, "search": ["the learned potential PET-MAD, with D3's dispersion, relaxed 32 placings, and has a work of separation of 1.52 J/m² for this one", "Ba₂TiSi₂O₈ ends, before relaxing and in one cell of its face, in O, Ba at 1.0 Å, SiO at 1.4 Å, O at 1.8 Å", "Ti₃Al ends, before relaxing and in one cell of its face, in Ti₃Al, Ti₃Al at 2.3 Å"], "other_endings": [], "bonding": "shortest distance across 2.03 Å (Ti–O, the film's atom first); contacts within 1.17 times their covalent radii and 0.7 Å of both atoms' shortest: Ti–O 8.0 per nm² at 2.03–2.35 Å, Ti–Ba 1.1 per nm² at 3.15 Å, Al–Ba 1.1 per nm² at 3.20 Å", "structure": {"cell_A": [[5.156, 8.534, 0.0], [-5.156, 8.534, 0.0], [0.0, 0.0, 46.08]], "symbols": "O Ba Si O O Ti O O O O Si Ba O O Ba Si O O Ti O O O O Si Ba O O Ba Si O O Ti O O O O Si Ba O O Ba Si O O Ti O O O O Si Ba O O Ba Si O O Ti O O O O Si Ba O O Ba Si O O Ti O O O O Si Ba O O Ba Si O O Ti O O O O Si Ba O O Ba Si O O Ti O O O O Si Ba O O Ba Si O O Ti O O O O Si Ba O O Ba Si O O Ti O O O O Si Ba O Ti Ti Ti Al Ti Ti Ti Al Ti Ti Ti Al Ti Ti Ti Al Ti Ti Ti Al Ti Ti Ti Al Ti Ti Ti Al Ti Ti Ti Al Ti Ti Ti Al Ti Ti Ti Al Ti Ti Ti Al Ti Ti Ti Al Ti Ti Ti Al Ti Ti Ti Al Ti Ti Ti Al", "substrate_atoms": 130, "positions_from_the_learned_potential_A": [[-2.17, 13.29, 6.72], [-0.14, 12.03, 7.46], [2.45, 5.61, 7.95], [0.86, 5.6, 8.15], [3.02, 7.14, 8.23], [-2.57, 8.61, 9.3], [-4.22, 8.64, 9.59], [-2.07, 13.23, 9.29], [-2.0, 10.5, 9.3], [0.94, 3.3, 10.07], [-2.62, 11.86, 10.06], [0.02, 14.41, 10.55], [3.29, 7.96, 10.92], [-1.98, 11.98, 11.57], [0.01, 10.12, 11.87], [2.62, 7.44, 12.33], [1.04, 7.46, 12.38], [3.33, 6.03, 12.71], [-2.39, 12.8, 13.37], [1.06, 4.27, 13.37], [-1.91, 8.53, 13.37], [-1.83, 11.04, 14.03], [-4.1, 9.61, 14.44], [-2.51, 9.63, 14.46], [-0.01, 15.59, 14.85], [-1.83, 13.46, 15.14], [-1.83, 9.19, 15.87], [-0.01, 11.32, 16.16], [2.64, 5.36, 16.55], [1.05, 5.34, 16.56], [3.33, 6.77, 16.98], [-2.39, 8.53, 17.64], [-4.09, 8.53, 17.64], [-1.91, 12.8, 17.64], [-1.83, 10.3, 18.3], [1.05, 3.19, 18.71], [-2.51, 11.71, 18.73], [-0.01, 14.28, 19.12], [3.33, 7.88, 19.4], [-1.83, 12.14, 20.14], [-0.01, 10.01, 20.43], [2.64, 7.44, 20.81], [1.05, 7.46, 20.83], [3.33, 6.03, 21.25], [-2.39, 12.8, 21.91], [1.06, 4.27, 21.91], [-1.91, 8.53, 21.91], [-1.83, 11.04, 22.56], [-4.12, 9.63, 22.96], [-2.54, 9.63, 22.97], [0.0, 15.51, 23.3], [-1.76, 13.42, 23.81], [-1.89, 9.14, 24.39], [-0.09, 11.2, 24.86], [2.65, 5.32, 25.17], [1.07, 5.31, 24.99], [3.25, 6.74, 25.76], [-2.7, 8.56, 26.04], [-4.37, 8.32, 25.88], [-2.08, 12.82, 26.44], [-2.39, 10.31, 26.72], [0.67, 3.44, 27.4], [-2.9, 11.69, 27.34], [0.22, 14.45, 27.37], [-2.6, 11.77, 28.95], [-2.17, 4.75, 6.72], [-0.14, 3.49, 7.46], [-2.71, 5.61, 7.95], [0.86, 14.14, 8.15], [-2.14, 7.14, 8.23], [2.59, 8.61, 9.3], [0.94, 8.64, 9.59], [-2.07, 4.7, 9.29], [3.16, 10.5, 9.3], [0.94, 11.83, 10.07], [2.53, 11.86, 10.06], [0.02, 5.88, 10.55], [-1.87, 7.96, 10.92], [-1.98, 3.44, 11.57], [0.01, 1.59, 11.87], [-2.54, 7.44, 12.33], [-4.11, 7.46, 12.38], [-1.83, 6.03, 12.71], [-2.39, 4.27, 13.37], [1.06, 12.8, 13.37], [3.25, 8.53, 13.37], [3.33, 11.04, 14.03], [1.05, 9.61, 14.44], [2.64, 9.63, 14.46], [-0.01, 7.06, 14.85], [-1.83, 4.93, 15.14], [3.33, 9.19, 15.87], [-0.01, 2.79, 16.16], [-2.51, 5.36, 16.55], [1.05, 13.88, 16.56], [-1.83, 6.77, 16.98], [2.76, 8.53, 17.64], [1.06, 8.53, 17.64], [-1.91, 4.27, 17.64], [3.33, 10.3, 18.3], [1.05, 11.73, 18.71], [2.64, 11.71, 18.73], [-0.01, 5.75, 19.12], [-1.83, 7.88, 19.4], [-1.83, 3.61, 20.14], [-0.01, 1.48, 20.43], [-2.51, 7.44, 20.81], [-4.1, 7.46, 20.83], [-1.83, 6.03, 21.25], [-2.39, 4.27, 21.91], [1.06, 12.8, 21.91], [3.25, 8.53, 21.91], [3.33, 11.04, 22.56], [1.04, 9.62, 23.01], [2.63, 9.63, 22.96], [-0.01, 7.02, 23.25], [-1.75, 4.93, 23.71], [3.34, 9.12, 24.34], [-0.06, 2.78, 24.67], [-2.5, 5.3, 25.1], [1.07, 13.74, 25.0], [-2.0, 6.77, 25.64], [2.71, 8.59, 26.03], [1.01, 8.52, 25.93], [-1.84, 4.3, 26.26], [3.22, 10.25, 26.74], [1.1, 11.87, 27.25], [2.66, 11.68, 27.28], [0.09, 6.25, 27.18], [-1.72, 3.32, 28.75], [-2.08, 10.2, 39.26], [-2.08, 7.51, 39.26], [0.32, 8.86, 39.25], [-4.69, 8.86, 39.36], [-3.81, 7.44, 37.06], [-3.81, 10.27, 37.06], [3.99, 8.86, 37.05], [-1.25, 8.86, 36.99], [-2.14, 10.27, 34.73], [-2.13, 7.45, 34.73], [0.37, 8.86, 34.73], [-4.7, 8.86, 34.73], [-3.77, 7.51, 32.42], [-3.82, 10.29, 32.32], [3.99, 8.82, 32.41], [-1.24, 8.88, 32.45], [-2.08, 10.22, 30.17], [-2.09, 7.46, 30.17], [0.42, 8.86, 30.26], [-4.7, 8.84, 30.01], [-2.08, 4.51, 39.26], [3.08, 10.36, 39.26], [0.32, 3.17, 39.25], [0.46, 11.7, 39.36], [1.35, 10.28, 37.06], [1.35, 13.12, 37.06], [-1.16, 11.7, 37.05], [-1.25, 3.17, 36.99], [-2.14, 4.58, 34.73], [3.02, 10.29, 34.73], [0.37, 3.17, 34.73], [0.46, 11.7, 34.73], [1.41, 10.29, 32.39], [1.37, 13.1, 32.48], [-1.16, 11.69, 32.43], [-1.21, 3.16, 32.37], [-2.07, 4.65, 30.25], [3.13, 10.27, 30.11], [0.35, 3.22, 29.46], [0.48, 11.74, 30.18], [3.08, 7.35, 39.26], [-2.08, 13.2, 39.26], [0.32, 14.55, 39.25], [0.46, 6.01, 39.36], [1.35, 4.6, 37.06], [1.35, 7.43, 37.06], [-1.16, 6.01, 37.05], [-1.25, 14.55, 36.99], [3.02, 7.42, 34.73], [-2.13, 13.14, 34.73], [0.37, 14.55, 34.73], [0.46, 6.01, 34.73], [1.31, 4.55, 32.43], [1.36, 7.41, 32.45], [-1.21, 6.07, 32.5], [-1.3, 14.55, 32.52], [3.05, 7.39, 30.22], [-2.1, 13.17, 30.3], [0.4, 14.55, 30.46], [0.45, 5.97, 30.32]], "relaxed_positions_A": [[-2.17, 13.29, 6.72], [-0.14, 12.03, 7.46], [2.45, 5.61, 7.95], [0.86, 5.6, 8.15], [3.02, 7.14, 8.23], [-2.57, 8.61, 9.3], [-4.22, 8.64, 9.59], [-2.07, 13.23, 9.29], [-2.0, 10.5, 9.3], [0.94, 3.3, 10.07], [-2.62, 11.86, 10.06], [0.02, 14.41, 10.55], [3.29, 7.96, 10.92], [-1.98, 11.98, 11.57], [0.01, 10.12, 11.87], [2.62, 7.44, 12.33], [1.04, 7.46, 12.38], [3.33, 6.03, 12.71], [-2.39, 12.8, 13.37], [1.06, 4.27, 13.37], [-1.91, 8.53, 13.37], [-1.83, 11.04, 14.03], [-4.1, 9.61, 14.44], [-2.51, 9.63, 14.46], [-0.01, 15.59, 14.85], [-1.83, 13.46, 15.14], [-1.83, 9.19, 15.87], [-0.01, 11.32, 16.16], [2.64, 5.36, 16.55], [1.05, 5.34, 16.56], [3.33, 6.77, 16.98], [-2.39, 8.53, 17.64], [-4.09, 8.53, 17.64], [-1.91, 12.8, 17.64], [-1.83, 10.3, 18.3], [1.05, 3.19, 18.71], [-2.51, 11.71, 18.73], [-0.01, 14.28, 19.12], [3.33, 7.88, 19.4], [-1.83, 12.14, 20.14], [-0.01, 10.01, 20.43], [2.64, 7.44, 20.81], [1.05, 7.46, 20.83], [3.33, 6.03, 21.25], [-2.39, 12.8, 21.91], [1.06, 4.27, 21.91], [-1.91, 8.53, 21.91], [-1.83, 11.04, 22.56], [-4.12, 9.64, 22.95], [-2.54, 9.64, 22.97], [-0.03, 15.57, 23.37], [-1.81, 13.43, 23.77], [-1.87, 9.14, 24.37], [-0.09, 11.19, 24.9], [2.6, 5.33, 25.14], [1.01, 5.29, 24.99], [3.2, 6.75, 25.67], [-2.72, 8.56, 26.02], [-4.39, 8.28, 25.83], [-2.11, 12.85, 26.41], [-2.52, 10.35, 26.63], [0.66, 3.5, 27.43], [-2.92, 11.73, 27.33], [0.12, 14.47, 27.34], [-2.53, 11.78, 28.92], [-2.17, 4.75, 6.72], [-0.14, 3.49, 7.46], [-2.71, 5.61, 7.95], [0.86, 14.14, 8.15], [-2.14, 7.14, 8.23], [2.59, 8.61, 9.3], [0.94, 8.64, 9.59], [-2.07, 4.7, 9.29], [3.16, 10.5, 9.3], [0.94, 11.83, 10.07], [2.53, 11.86, 10.06], [0.02, 5.88, 10.55], [-1.87, 7.96, 10.92], [-1.98, 3.44, 11.57], [0.01, 1.59, 11.87], [-2.54, 7.44, 12.33], [-4.11, 7.46, 12.38], [-1.83, 6.03, 12.71], [-2.39, 4.27, 13.37], [1.06, 12.8, 13.37], [3.25, 8.53, 13.37], [3.33, 11.04, 14.03], [1.05, 9.61, 14.44], [2.64, 9.63, 14.46], [-0.01, 7.06, 14.85], [-1.83, 4.93, 15.14], [3.33, 9.19, 15.87], [-0.01, 2.79, 16.16], [-2.51, 5.36, 16.55], [1.05, 13.88, 16.56], [-1.83, 6.77, 16.98], [2.76, 8.53, 17.64], [1.06, 8.53, 17.64], [-1.91, 4.27, 17.64], [3.33, 10.3, 18.3], [1.05, 11.73, 18.71], [2.64, 11.71, 18.73], [-0.01, 5.75, 19.12], [-1.83, 7.88, 19.4], [-1.83, 3.61, 20.14], [-0.01, 1.48, 20.43], [-2.51, 7.44, 20.81], [-4.1, 7.46, 20.83], [-1.83, 6.03, 21.25], [-2.39, 4.27, 21.91], [1.06, 12.8, 21.91], [3.25, 8.53, 21.91], [3.33, 11.04, 22.56], [1.04, 9.64, 22.97], [2.62, 9.63, 22.97], [-0.04, 7.07, 23.33], [-1.78, 4.91, 23.7], [3.33, 9.11, 24.34], [-0.1, 2.74, 24.74], [-2.53, 5.3, 25.09], [1.04, 13.73, 24.98], [-2.01, 6.79, 25.55], [2.63, 8.6, 26.06], [0.94, 8.52, 25.87], [-1.89, 4.34, 26.29], [3.13, 10.33, 26.64], [1.04, 11.92, 27.28], [2.6, 11.71, 27.3], [0.02, 6.26, 27.19], [-1.76, 3.3, 28.77], [-2.08, 10.24, 39.29], [-2.08, 7.56, 39.29], [0.32, 8.9, 39.27], [-4.7, 8.9, 39.39], [-3.81, 7.48, 37.09], [-3.81, 10.32, 37.09], [3.99, 8.9, 37.08], [-1.26, 8.9, 37.02], [-2.14, 10.31, 34.76], [-2.14, 7.49, 34.76], [0.36, 8.9, 34.76], [-4.7, 8.9, 34.76], [-3.76, 7.56, 32.45], [-3.87, 10.35, 32.38], [3.98, 8.84, 32.45], [-1.25, 8.92, 32.48], [-2.06, 10.31, 30.24], [-2.12, 7.54, 30.21], [0.38, 8.86, 30.23], [-4.75, 8.89, 30.12], [-2.08, 4.55, 39.29], [3.07, 10.4, 39.29], [0.32, 3.21, 39.27], [0.46, 11.74, 39.39], [1.35, 10.33, 37.09], [1.34, 13.16, 37.09], [-1.17, 11.74, 37.08], [-1.26, 3.21, 37.02], [-2.14, 4.62, 34.76], [3.02, 10.34, 34.76], [0.36, 3.21, 34.76], [0.46, 11.75, 34.76], [1.36, 10.32, 32.41], [1.38, 13.12, 32.49], [-1.13, 11.74, 32.46], [-1.22, 3.21, 32.41], [-2.06, 4.69, 30.25], [3.11, 10.32, 30.2], [0.34, 3.27, 29.48], [0.47, 11.8, 30.2], [3.08, 7.4, 39.29], [-2.08, 13.25, 39.29], [0.32, 14.59, 39.27], [0.46, 6.05, 39.39], [1.35, 4.64, 37.09], [1.34, 7.47, 37.09], [-1.17, 6.05, 37.08], [-1.26, 14.59, 37.02], [3.01, 7.47, 34.76], [-2.14, 13.18, 34.76], [0.36, 14.59, 34.76], [0.46, 6.06, 34.76], [1.3, 4.59, 32.47], [1.35, 7.45, 32.47], [-1.23, 6.13, 32.51], [-1.3, 14.59, 32.54], [2.99, 7.41, 30.25], [-2.11, 13.19, 30.33], [0.37, 14.61, 30.48], [0.42, 6.0, 30.35]], "largest_force_eV_per_A": 0.03}, "run_times": ["structure search with the learned potential PET-MAD and D3 (190 atoms): 557 s on 16 vCPUs (AMD EPYC).", "r²SCAN+rVV10 potentials and edges of a bulk crystal in our DFT code (26 atoms): 10 s on 16 vCPUs (AMD EPYC).", "HSE06 band edges of a bulk crystal in our DFT code (26 atoms): 10 s on 60 vCPUs (AMD EPYC).", "r²SCAN+rVV10 relaxation of a slab in our DFT code, 3 runs (60 to 190 atoms): 55 to 577 s each on 16 vCPUs (AMD EPYC, Intel Xeon).", "r²SCAN+rVV10 single point of a slab in our DFT code (190 atoms): 299 s on 60 vCPUs (Intel Xeon).", "r²SCAN+rVV10 single point of a slab in our DFT code, 2 runs (60 to 130 atoms): 47 to 152 s each on 16 vCPUs (AMD EPYC, Intel Xeon)."]}